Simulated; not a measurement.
{"reaction": "SiH2ClCH3 + AlH3 → SiH3Cl + AlH2(CH3)", "what": "Exchange of ligands in the gas: CH3 on Si changes places with H on the Al of AlH3.", "about": "One reaction of two uncharged molecules in the gas. The first is a precursor for atomic layer or chemical vapour deposition, a fragment of one or the product of its earlier exchanges, and the other a co-reactant, etchant, by-product or radical that it may meet. Such reactions run where doses overlap, and are only analogues of those on a surface. The reaction was listed by rule, so the same pair may react faster in another way, and its molecules may never have been made. Each is taken as a monomer, though some, such as BH3 and many of Al's, dimerise. Formulas show which atoms are joined, and no multiple bonds.", "method": {"program": "PySCF 2.15.1, in Gaussian basis sets with density fitting. Elements beyond Kr have scalar-relativistic core potentials, and lighter ones no relativity.", "search": "The learned potential OrbMol-v2 searched each molecule's shapes, conformers and spins. It sought the path from random guesses with the bonds half made, and by drawing the free molecules together, and followed each saddle down on both sides. Isomers of one complex are taken to interconvert freely.", "structures": "The lowest few forms of each molecule and the lowest path's saddles were relaxed in ωB97X-D3(BJ), in def2-TZVP with def2-SVP on C and H. So were that path's intermediates, and the reactants' complex and the deepest one where the potential binds them by over 34 kJ/mol, in one whole spin. That functional also gave the harmonic vibrations (by finite differences), the dipoles, the Mayer bond orders and the Hirshfeld charges, whose free atoms are spherical, spin-restricted Hartree–Fock ones.", "energies": "Single points on those structures in def2-TZVPD, with no counterpoise correction. ωB97M-V is the main method, and each molecule has the spin that is lowest in it. Open shells are unrestricted, and so is a singlet saddle, pair's complex or molecule with a partly filled d shell, where ωB97X-D3(BJ) finds that lower. Those states were tested for stability only in that functional, from which the others start. The d⁰ molecules of Cr, Ru and Os were tested too, unless a doubt says otherwise, but are taken as open shells only where all four functionals prefer that by 8 kJ/mol or more, since exact exchange favours it. Other singlet molecules are restricted and untested. r²SCAN has no exact exchange, and usually puts barriers too low. Spin–orbit coupling is left out, but for the levels of free O, OH and halogen atoms, which are from separate first-order PBE0 runs in our DFT code.", "CCSD(T)": "On restricted Hartree–Fock orbitals with a frozen core, in def2-TZVPP, plus MP2's change on going to def2-QZVPP. It isn't extrapolated to a complete basis. Transition metals' outer s and p shells, and the d shells of Ga to Br and In to I, are correlated in these valence bases with no counterpoise correction, which overbinds their saddles and complexes (by up to 26 kJ/mol, or 39%, in a few tests in MP2).", "thermal_terms": "Ideal gases at 1 bar, of rigid rotors with unscaled harmonic vibrations, each in one conformer. The entropy of modes under about 100 cm⁻¹ is damped by Grimme's formula. All the methods share these terms.", "rates": "Transition-state theory from the free reactants over each saddle, with Eckart's tunnelling. That is in series with their meeting, as hard spheres 5 Å across, and with the products' parting, by detailed balance with such a meeting (or for a single product, with its falling apart at kT/h). They're forward rates, in the limit of high pressure, with any complex in a steady state. An error of 10 kJ/mol changes one eightfold at 300 °C. The shared entropies' error can be tenfold too, and isn't in the spread."}, "known_errors": ["Against measurements on small molecules, ωB97M-V missed three of our five marks. Its reaction enthalpies are off by 7 kJ/mol on average (8%) in 27 cases with no transition metal, which passed, and by 20 (24%) in 14 with one, which missed. Its 16 rates of abstraction are off threefold on average, which passed. Its 12 other rates are off twentyfold, and their changes between like cases by 106%, which missed. The worst are its only two of transition metals: Ti(NMe2)4 with NH3 is ten million times too slow, for no known reason, and Fe(CO)4 with H2, which changes spin, 20,000 times too fast. Its 20 activation energies are off by 7 kJ/mol (42%), which missed. In that order CCSD(T), which lacks that Ti case, is off by 6%, 16%, elevenfold, eightfold and 21%. Four more cases have no calculated rate. Nearly all the rates are of silanes and germanes, and none is of Mo, W, Ru, Rh or Ir, nor of an exchange between centres, a silylation, an addition to an oxo or a transfer of O.", "In 47 random cases with a rate, most of them small, a separate search from other random starts gave one over ten times higher in 1 (2%), by 300,000 times, and over ten times lower in 2.", "DFT refines only the potential's lowest saddle for a stage, unless that fails. "], "molecules": {"SiH2ClCH3": {"spin": "singlet", "reacting_bonds": ["Si–C 1.86 Å, order 1.13"], "charges_e": ["Si +0.35"], "dipole_D": 1.95, "symmetry_number": 1}, "AlH3": {"spin": "singlet", "reacting_bonds": ["Al–H 1.59 Å, order 0.95"], "charges_e": ["Al +0.49"], "dipole_D": 0.0, "symmetry_number": 6}, "SiH3Cl": {"spin": "singlet", "reacting_bonds": ["Si–H 1.48 Å, order 0.95"], "charges_e": ["Si +0.34"], "dipole_D": 1.34, "symmetry_number": 3}, "AlH2(CH3)": {"spin": "singlet", "reacting_bonds": ["Al–C 1.95 Å, order 1.07"], "charges_e": ["Al +0.52"], "dipole_D": 0.82, "symmetry_number": 2}}, "reaction_enthalpy_at_298_K_kJ_mol": {"ωB97M-V": 8.0, "PW6B95-D3(BJ)": 6.9, "PBE0-D3(BJ)": 8.0, "r²SCAN-D4": 6.5, "CCSD(T)": 7.2, "range": "1.5 kJ/mol, of values near zero", "signs": "agree"}, "of_which_zero_point_kJ_mol": 0.8, "reaction_entropy_at_298_K_J_mol_K": 16.2, "ωB97M-V_reaction_free_energy_at_1_bar_kJ_mol": {"100 °C": 2.3, "200 °C": 1.1, "300 °C": 0.0, "400 °C": -1.0}, "paths": [{"whole_spin": "singlet", "tries": 192, "path": "The lowest found. A lower one may exist.", "stages": [{"saddle_between": "the reactants' complex and the products' complex, by descents in DFT", "imaginary_mode_cm-1": "176i", "enthalpy_over_the_free_reactants_at_298_K_kJ_mol": {"ωB97M-V": 79.3, "PW6B95-D3(BJ)": 66.3, "PBE0-D3(BJ)": 61.5, "r²SCAN-D4": 60.8, "CCSD(T)": 81.3, "range": "20.5 kJ/mol, 29% of their mean size", "signs": "agree"}, "of_which_zero_point_kJ_mol": 14.6, "entropy_at_298_K_J_mol_K": -159.5, "parting": ["Si–C 2.13 Å, order 0.65", "Al–H 1.66 Å, order 0.46"], "forming": ["Si–H 1.67 Å, order 0.44", "Al–C 2.12 Å, order 0.53"], "other_bonds_between_the_two": ["Si–Al 2.59 Å, order 0.33"], "charge_on_the_first_reactants_atoms_e": 0.0, "structure_Å": "C 0.00 0.00 0.00; H 0.16 -0.17 1.08; H 0.96 0.26 -0.47; H -0.60 0.94 -0.01; Si -0.06 -2.10 -0.32; H -0.97 -2.58 0.74; H 1.32 -2.02 0.23; Cl 0.43 -3.61 -1.71; Al -1.69 -0.32 -1.24; H -1.37 0.43 -2.59; H -1.32 -1.92 -1.41; H -2.99 -0.21 -0.35"}], "lowest_complexes_found": [{"what": "the reactants' complex", "enthalpy_over_the_free_reactants_at_298_K_kJ_mol": {"ωB97M-V": -38.5, "PW6B95-D3(BJ)": -41.3, "PBE0-D3(BJ)": -41.6, "r²SCAN-D4": -40.9, "range": "3.1 kJ/mol, 8% of their mean size", "signs": "agree"}, "entropy_at_298_K_J_mol_K": -129.3, "parting": ["Si–C 1.85 Å, order 1.16", "Al–H 1.60 Å, order 0.92"], "forming": ["Si–H 3.05 Å, order 0.02", "Al–C 3.71 Å, order 0.00"], "other_bonds_between_the_two": ["Cl–Al 2.50 Å, order 0.36"], "charge_on_the_first_reactants_atoms_e": 0.24}]}], "rates": {"°C": [100, 200, 300, 400], "log10_rate_constant_cm3_per_molecule_and_s": {"ωB97M-V": [-25.8, -23.3, -21.6, -20.4], "PW6B95-D3(BJ)": [-24.0, -21.9, -20.5, -19.4], "PBE0-D3(BJ)": [-23.4, -21.4, -20.0, -19.1], "r²SCAN-D4": [-23.3, -21.3, -20.0, -19.0], "CCSD(T)": [-26.1, -23.5, -21.8, -20.6], "range": [2.8, 2.2, 1.8, 1.6]}, "ωB97M-V_log10_chance_per_collision": [-16.5, -14.0, -12.4, -11.2], "ωB97M-V_limited_at_300_°C_by": "a saddle", "ωB97M-V_tunnelling_factor_at_the_highest_saddle": [1.0, 1.0, 1.0, 1.0]}, "run_times": ["search over shapes, conformers and spins, with the learned potential OrbMol-v2, 4 runs (4 to 8 atoms): 12 to 23 s each on 4 vCPUs (AMD EPYC, Intel Xeon).", "ωB97X-D3(BJ) relaxations and vibrations, and single points in four functionals, in PySCF, 4 runs (4 to 8 atoms): 15 to 65 s each on 4 vCPUs (AMD EPYC).", "search for a reaction's path, with the learned potential OrbMol-v2, 2 runs (12 atoms): 281 to 703 s each on 16 vCPUs (AMD EPYC).", "ωB97X-D3(BJ) saddle search and vibrations, and single points in four functionals, in PySCF (12 atoms): 927 s on 8 vCPUs (AMD EPYC).", "ωB97X-D3(BJ) relaxation of a complex, its vibrations, and single points in four functionals, in PySCF (12 atoms): 217 s on 8 vCPUs (AMD EPYC).", "CCSD(T) in a triple-zeta basis, and MP2 in that and a quadruple-zeta one, in PySCF (12 atoms): 328 s on 8 vCPUs (AMD EPYC).", "CCSD(T) in a triple-zeta basis, and MP2 in that and a quadruple-zeta one, in PySCF, 4 runs (4 to 8 atoms): 7 to 145 s each on 4 vCPUs (AMD EPYC)."]}